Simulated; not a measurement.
{"material": "Pna2₁ LiB₃O₅(100) on R-3m RbLaS₂(10-14)", "family": "junctions of semiconductors and insulators", "design": {"substrate": "RbLaS2", "film": "LiB3O5", "fit": 1}, "method": "One abrupt interface between two stoichiometric slabs in vacuum, at 0 K, with the film strained to the substrate. Indices are on the axes of each space group's standard setting. Each crystal was relaxed beforehand in r²SCAN+rVV10 in VASP. The learned potential PET-MAD ranked its faces and endings, and with D3 chose the arrangement, and but for magnetic metals and some other magnets set the film's thinning and inner displacements and each slab's far face, which DFT holds as they are. r²SCAN+rVV10 in our DFT code (PAW, 480 eV, dipole correction) relaxed up to 6 Å on each side of the interface, and the same atoms of each slab alone, for up to three pairs of endings. The values are those of the pair with the highest work of separation less the cost of its two cuts, which is the potential's less what the bare slabs gain in DFT. Band edges are those of the unstrained bulk crystals in HSE06, plus any spin–orbit shift from r²SCAN in VASP, lined up by the atoms' potentials in each slab's middle, and followed to the interface along any field there.", "check_against_measurements": {"summary": "The valence offsets were compared with published measurements on 103 pairs, whatever face was measured, and the conduction offsets on 40, many of them derived from measured gaps. They were 0.91 and 0.93 eV off (root mean square). Half of the valence offsets were within 0.38 eV, but 19 missed by over 1 eV, and the worst by 3.9 eV. Sorted afterwards, those with a face that is said to be made neutral by a partly filled plane, or with a warning of a field, did no better than predicting no change, and those with a gap of over 6 eV were about 1.2 eV off. The work and the dipole are unchecked. About a fifth of the library was added after this comparison: most of its magnets, ordered alloys and semimetals, every crystal of over 24 atoms, and those with Pr, Nd or a noble gas.", "properties": {"valence offset": {"bar": "missed, with a mean error in a change of 0.92 eV, against a bar of 0.35 and 1.76 for predicting no change", "least_change_taken_as_resolved": "0.95 eV"}, "conduction offset": {"bar": "missed, with a mean error in a change of 0.70 eV, against a bar of 0.35 and 1.42 for predicting no change", "least_change_taken_as_resolved": "0.95 eV"}}}, "known_limit": "Our DFT code often warns that a k-mesh, which is shifted off Γ, lacks the crystal's symmetry. For 107 bulk crystals with that warning, the HSE06 gaps were within 0.1 eV of VASP's. Its effect on the slabs is untested.", "warnings": ["Only those faces of LiB₃O₅ that have small cells were tried, so it may have one of lower energy.", "Nothing tests how far the two crystals would react in time, or whether this interface could be grown. Other faces, endings or oxygen contents can give very different values."], "caution": "Some of these results are doubtful; see the notes after them.", "substrate": {"formula": "RbLaS2", "space_group": "R-3m", "lattice_lengths_A": [4.295, 4.295, 22.82], "face": "(10-14)", "cells_in_the_ending": 1, "outer_planes_before_relaxing": "RbLaS, S at 0.4 Å", "on_the_relaxed_bare_face": "each element's outermost atom lies at a depth of 0.0 Å for Rb, 0.0 Å for S and 0.3 Å for La", "hse06_gap_eV": 3.43, "r2scan_rvv10_gap_without_spin_orbit_coupling_eV": 2.92, "spin_orbit_coupling_included": true, "bare_ionisation_energy_eV": 5.3, "bare_electron_affinity_eV": 1.87}, "film": {"formula": "LiB3O5", "space_group": "Pna2_1", "lattice_lengths_A": [8.302, 7.328, 5.168], "face": "(100)", "cells_in_the_ending": 1, "outer_planes_before_relaxing": "O, B at 0.4 Å, BO at 0.7 Å, LiO₂ at 1.2 Å (the cut goes through a plane of O₂, and leaves it partly filled, with O)", "on_the_relaxed_bare_face": "each element's outermost atom lies at a depth of 0.0 Å for O, 0.5 Å for B and 1.2 Å for Li", "note": "The lattice lengths are the unstrained crystal's, and the bare levels the strained film's.", "hse06_gap_eV": 8.42, "r2scan_rvv10_gap_without_spin_orbit_coupling_eV": 7.15, "spin_orbit_coupling_included": false, "bare_ionisation_energy_eV": 8.86, "bare_electron_affinity_eV": 0.44}, "fit": "3 cells of LiB₃O₅(100) on 3 of RbLaS₂(10-14), with [01-1] along [20-2-1], in 117.0 Å² and 342 atoms; the film is strained by +1.7% and +1.2% in the plane and −1.2% along its normal", "values": {"valence_offset_eV": -2.89, "conduction_offset_eV": 2.1, "work_of_separation_J_per_m2": 0.35, "shortest_distance_across_A": 2.01, "interface_dipole_eV": 0.67, "alignment": "straddling (type I), with the lower conduction edge in RbLaS₂ and the higher valence edge in RbLaS₂"}, "standard_errors": {"work_of_separation_J_per_m2": 0.05, "valence_offset_eV": 0.52, "conduction_offset_eV": 0.52, "interface_dipole_eV": 0.35, "shortest_distance_across_A": 0.17}, "definitions": {"valence_offset_eV": "The film's valence edge less the substrate's.", "conduction_offset_eV": "The film's conduction edge less the substrate's.", "work_of_separation_J_per_m2": "The energy to part the interface into two relaxed slabs, with the film still strained.", "shortest_distance_across_A": "The shortest distance between an atom of the substrate and one of the film.", "interface_dipole_eV": "How far joining raises the film's levels against the substrate's, from where a common vacuum level puts them.", "standard_errors": "Rough allowances for tied endings, a field in a slab, charge in r²SCAN's bands or a semimetal's gap on the k-mesh. They aren't statistical, and leave out the method's own error."}, "search": ["the learned potential PET-MAD, with D3's dispersion, relaxed 32 placings of 2 pairs of endings, and has a work of separation of 0.38 J/m² for this one", "RbLaS₂ ends, before relaxing and in one cell of its face, in RbLaS, S at 0.4 Å", "LiB₃O₅ ends, before relaxing and in one cell of its face, in O, B at 0.4 Å, BO at 0.7 Å, LiO₂ at 1.2 Å (the cut goes through a plane of O₂, and leaves it partly filled, with O)"], "other_endings": ["in the same DFT with LiB₃O₅ ending in LiO, B at 1.1 Å, O₂ at 1.6 Å, BO at 2.3 Å (the cut goes through a plane of LiO₂, and leaves it partly filled, with LiO), which ranks 0.01 J/m² behind: valence offset −3.93 eV, conduction offset +1.06 eV, dipole −0.03 eV and work of separation 0.44 J/m², with a bare ionisation energy of 9.21 eV for LiB₃O₅ and Li–S nearest across (its joined cell's furthest atom, of Li, moved 1.30 Å; less sure, for a rearranged joined cell)", "another pair of endings ties with the first, in this ranking or in the potential's alone, so its values could have come first"], "bonding": "shortest distance across 2.01 Å (B–S, the film's atom first); contacts within 1.17 times their covalent radii and 0.7 Å of both atoms' shortest: B–S 0.9 per nm² at 2.01 Å, O–La 2.6 per nm² at 2.69–3.19 Å, O–Rb 4.3 per nm² at 2.77–3.33 Å, B–Rb 1.7 per nm² at 3.12–3.26 Å, B–La 0.9 per nm² at 3.31 Å", "structure": {"cell_A": [[0.0, 9.081, 0.0], [-12.886, 0.0, 0.0], [0.0, 0.0, 51.2]], "symbols": "S Rb La S S Rb La S S Rb La S S Rb La S S Rb La S S Rb La S S Rb La S S Rb La S S Rb La S S Rb La S S Rb La S S Rb La S S Rb La S S Rb La S S Rb La S S Rb La S S Rb La S S Rb La S O B B O O O Li O B B O Li O O O B B O O B B O O O Li O B B O Li O O O B B O O B B O O O Li O B B O Li O O O B B O O B B O O O Li O B B O Li O O O B B O O B B O O O Li O B B O Li O O O B B O O B B O O O Li O B B O Li O O O B B O O B B O O O Li O B B O Li O O O B B O O B B O O O Li O B B O Li O O O B B O O B B O O O Li O B B O Li O O O B B O O B B O O O Li O B B O Li O O O B B O O B B O O O Li O B B O Li O O O B B O O B B O O O Li O B B O Li O O O B B O O B B O O O Li O B B O Li O O O B B O O B B O O O Li O B B O Li O O O B B O O B B O O O Li O B B O Li O O O B B O", "substrate_atoms": 72, "positions_from_the_learned_potential_A": [[-8.59, 1.54, 6.59], [-6.44, 7.98, 6.61], [-6.44, 3.35, 6.89], [-4.29, 5.35, 6.94], [-6.44, 3.54, 9.68], [-4.29, 0.94, 9.84], [-4.3, 5.53, 9.81], [-6.45, 7.47, 10.01], [-8.59, 5.57, 12.73], [-6.44, 2.99, 12.93], [-6.44, 7.53, 12.93], [-4.3, 0.4, 13.14], [-6.44, 7.6, 15.84], [-4.3, 5.02, 16.05], [-4.3, 0.48, 16.05], [-6.44, 2.43, 16.25], [-8.56, 0.52, 18.96], [-6.46, 7.03, 19.23], [-6.44, 2.55, 19.23], [-4.28, 4.49, 19.45], [-6.4, 2.68, 22.01], [-8.45, 0.12, 22.48], [-8.7, 4.61, 22.36], [-6.44, 6.32, 23.06], [-4.29, 1.54, 6.59], [-2.14, 7.98, 6.61], [-2.15, 3.35, 6.89], [-12.88, 5.35, 6.94], [-2.15, 3.54, 9.68], [-12.89, 0.94, 9.84], [-0.0, 5.53, 9.81], [-2.15, 7.47, 10.01], [-4.3, 5.57, 12.73], [-2.15, 2.99, 12.93], [-2.15, 7.53, 12.93], [-0.0, 0.4, 13.14], [-2.15, 7.6, 15.84], [-0.0, 5.02, 16.05], [-0.0, 0.48, 16.05], [-2.15, 2.43, 16.25], [-4.32, 0.51, 18.91], [-2.09, 7.03, 19.13], [-2.16, 2.44, 19.17], [-12.89, 4.37, 19.2], [-2.17, 2.48, 21.98], [-4.29, 8.92, 22.1], [-4.13, 4.46, 22.34], [-2.12, 6.41, 22.28], [-12.88, 1.54, 6.59], [-10.73, 7.98, 6.61], [-10.74, 3.35, 6.89], [-8.59, 5.35, 6.94], [-10.74, 3.54, 9.68], [-8.59, 0.94, 9.84], [-8.59, 5.53, 9.81], [-10.74, 7.47, 10.01], [-12.89, 5.57, 12.73], [-10.74, 2.99, 12.93], [-10.74, 7.53, 12.93], [-8.59, 0.4, 13.14], [-10.74, 7.6, 15.84], [-8.59, 5.02, 16.05], [-8.59, 0.48, 16.05], [-10.74, 2.43, 16.25], [-12.87, 0.52, 18.91], [-10.74, 7.04, 19.06], [-10.71, 2.44, 19.22], [-8.59, 4.46, 19.44], [-10.72, 2.57, 22.13], [-12.66, 8.94, 23.07], [-0.01, 4.57, 22.0], [-10.83, 6.36, 22.07], [-10.25, 4.05, 44.61], [-5.95, 8.31, 44.04], [-9.27, 3.14, 44.16], [-9.39, 1.87, 43.96], [-7.16, 8.97, 43.8], [-9.11, 5.85, 43.52], [-7.54, 1.82, 43.41], [-8.04, 3.74, 43.71], [-8.15, 4.95, 43.09], [-7.76, 8.32, 42.73], [-4.79, 2.48, 42.42], [-10.0, 1.25, 42.32], [-6.99, 7.5, 41.99], [-7.43, 5.18, 41.97], [-6.76, 1.73, 41.51], [-5.4, 1.57, 41.54], [-7.55, 6.43, 41.19], [-4.69, 0.65, 40.84], [-8.99, 2.17, 40.73], [-7.61, 1.79, 40.32], [-9.67, 3.1, 40.01], [-11.04, 3.27, 39.98], [-7.62, 0.44, 39.71], [-7.04, 2.74, 39.37], [-5.79, 8.74, 39.41], [-9.01, 4.02, 39.21], [-7.72, 3.72, 38.77], [-8.48, 0.22, 38.67], [-4.33, 1.93, 38.24], [-11.65, 3.4, 38.02], [-9.16, 1.2, 38.05], [-7.22, 4.45, 37.73], [-5.68, 0.26, 37.43], [-5.41, 1.6, 37.42], [-5.95, 4.0, 37.1], [-6.07, 2.56, 36.71], [-10.36, 4.07, 36.62], [-5.95, 8.54, 36.23], [-9.7, 3.11, 35.91], [-9.98, 1.77, 35.9], [-7.22, 8.98, 35.6], [-9.16, 5.74, 35.28], [-7.35, 1.89, 35.3], [-8.62, 3.44, 35.09], [-8.47, 4.76, 34.66], [-7.72, 8.26, 34.56], [-4.72, 2.51, 34.12], [-10.08, 1.17, 33.91], [-7.04, 7.27, 33.96], [-7.62, 4.98, 33.61], [-6.74, 1.78, 33.31], [-5.38, 1.59, 33.3], [-7.6, 6.33, 33.0], [-4.71, 0.63, 32.61], [-9.0, 2.14, 32.52], [-7.6, 1.79, 32.13], [-9.67, 3.1, 31.82], [-11.03, 3.29, 31.81], [-7.62, 0.44, 31.51], [-7.04, 2.74, 31.17], [-5.79, 8.74, 31.21], [-9.01, 4.02, 31.01], [-7.72, 3.72, 30.56], [-8.48, 0.22, 30.46], [-4.33, 1.93, 30.04], [-11.65, 3.4, 29.82], [-9.16, 1.2, 29.84], [-7.23, 4.44, 29.52], [-5.71, 0.26, 29.28], [-5.42, 1.6, 29.25], [-5.96, 3.99, 28.92], [-6.08, 2.55, 28.52], [-10.36, 4.12, 28.35], [-5.89, 8.53, 28.09], [-9.71, 3.16, 27.65], [-10.0, 1.82, 27.7], [-7.05, 9.01, 27.36], [-9.03, 5.78, 27.11], [-7.38, 1.86, 27.06], [-8.67, 3.47, 26.77], [-8.46, 4.8, 26.41], [-7.47, 8.38, 26.23], [-4.38, 2.91, 25.53], [-10.19, 0.92, 25.92], [-6.86, 7.28, 25.73], [-7.63, 5.03, 25.32], [-6.6, 2.15, 25.37], [-5.35, 1.91, 25.15], [-7.53, 6.42, 24.79], [-4.78, 0.7, 24.69], [-1.66, 1.02, 44.61], [-10.25, 5.28, 44.04], [-0.68, 0.12, 44.16], [-0.8, 7.92, 43.96], [-11.46, 5.94, 43.8], [-0.52, 2.83, 43.52], [-11.84, 7.87, 43.41], [-12.33, 0.71, 43.71], [-12.44, 1.93, 43.09], [-12.05, 5.3, 42.73], [-9.08, 8.53, 42.42], [-1.41, 7.3, 42.32], [-11.29, 4.48, 41.99], [-11.73, 2.16, 41.97], [-11.06, 7.78, 41.51], [-9.7, 7.63, 41.54], [-11.85, 3.4, 41.19], [-8.98, 6.7, 40.84], [-0.4, 8.22, 40.73], [-11.9, 7.84, 40.32], [-1.08, 0.07, 40.01], [-2.45, 0.24, 39.98], [-11.92, 6.5, 39.71], [-11.33, 8.79, 39.37], [-10.08, 5.71, 39.41], [-0.42, 1.0, 39.21], [-12.02, 0.7, 38.77], [-12.77, 6.27, 38.67], [-8.63, 7.98, 38.24], [-3.06, 0.38, 38.02], [-0.57, 7.26, 38.05], [-11.51, 1.42, 37.73], [-9.98, 6.31, 37.43], [-9.7, 7.66, 37.42], [-10.24, 0.97, 37.1], [-10.37, 8.61, 36.71], [-1.77, 1.04, 36.62], [-10.24, 5.51, 36.23], [-1.11, 0.09, 35.91], [-1.39, 7.82, 35.9], [-11.51, 5.96, 35.6], [-0.57, 2.71, 35.28], [-11.65, 7.94, 35.3], [-0.03, 0.41, 35.09], [-12.77, 1.73, 34.66], [-12.02, 5.24, 34.56], [-9.01, 8.56, 34.12], [-1.49, 7.22, 33.91], [-11.33, 4.25, 33.96], [-11.92, 1.95, 33.61], [-11.03, 7.83, 33.31], [-9.67, 7.64, 33.3], [-11.9, 3.3, 33.0], [-9.0, 6.68, 32.61], [-0.41, 8.2, 32.52], [-11.9, 7.85, 32.13], [-1.08, 0.08, 31.82], [-2.44, 0.26, 31.81], [-11.92, 6.5, 31.51], [-11.33, 8.79, 31.17], [-10.08, 5.71, 31.21], [-0.42, 1.0, 31.01], [-12.02, 0.7, 30.56], [-12.77, 6.27, 30.46], [-8.63, 7.98, 30.04], [-3.06, 0.38, 29.82], [-0.57, 7.26, 29.84], [-11.52, 1.42, 29.51], [-10.0, 6.34, 29.2], [-9.69, 7.68, 29.2], [-10.24, 0.99, 28.9], [-10.33, 8.64, 28.47], [-1.77, 1.05, 28.36], [-10.17, 5.56, 27.99], [-1.14, 0.07, 27.67], [-1.44, 7.83, 27.7], [-11.37, 6.06, 27.27], [-0.46, 2.69, 27.13], [-11.54, 7.98, 26.95], [-0.08, 0.37, 26.79], [-12.76, 1.69, 26.48], [-11.85, 5.45, 26.18], [-8.62, 8.87, 25.65], [-1.79, 6.91, 25.91], [-11.25, 4.28, 25.68], [-11.91, 2.01, 25.41], [-10.79, 8.21, 25.19], [-9.52, 7.89, 25.08], [-12.11, 3.36, 25.14], [-8.88, 6.84, 24.45], [-5.95, 7.08, 44.61], [-1.66, 2.25, 44.04], [-4.97, 6.17, 44.16], [-5.09, 4.9, 43.96], [-2.87, 2.91, 43.8], [-4.82, 8.88, 43.52], [-3.24, 4.84, 43.41], [-3.74, 6.77, 43.71], [-3.85, 7.98, 43.09], [-3.46, 2.27, 42.73], [-0.49, 5.5, 42.42], [-5.7, 4.28, 42.32], [-2.7, 1.45, 41.99], [-3.14, 8.21, 41.97], [-2.47, 4.76, 41.51], [-1.11, 4.6, 41.54], [-3.26, 0.37, 41.19], [-0.39, 3.68, 40.84], [-4.7, 5.2, 40.73], [-3.31, 4.82, 40.32], [-5.38, 6.13, 40.01], [-6.74, 6.29, 39.98], [-3.33, 3.47, 39.71], [-2.74, 5.76, 39.37], [-1.49, 2.68, 39.41], [-4.72, 7.05, 39.21], [-3.43, 6.75, 38.77], [-4.18, 3.25, 38.67], [-0.03, 4.95, 38.24], [-7.35, 6.43, 38.02], [-4.87, 4.23, 38.05], [-2.92, 7.47, 37.73], [-1.38, 3.28, 37.43], [-1.11, 4.63, 37.42], [-1.65, 7.02, 37.1], [-1.77, 5.58, 36.71], [-6.07, 7.1, 36.62], [-1.65, 2.48, 36.23], [-5.41, 6.14, 35.91], [-5.68, 4.8, 35.9], [-2.92, 2.93, 35.6], [-4.87, 8.77, 35.28], [-3.05, 4.92, 35.3], [-4.33, 6.46, 35.09], [-4.18, 7.79, 34.66], [-3.43, 2.21, 34.56], [-0.42, 5.54, 34.12], [-5.79, 4.2, 33.91], [-2.74, 1.22, 33.96], [-3.33, 8.01, 33.61], [-2.44, 4.8, 33.31], [-1.08, 4.62, 33.3], [-3.31, 0.28, 33.0], [-0.41, 3.66, 32.61], [-4.71, 5.17, 32.52], [-3.31, 4.82, 32.13], [-5.38, 6.13, 31.82], [-6.74, 6.32, 31.81], [-3.33, 3.47, 31.51], [-2.74, 5.76, 31.17], [-1.49, 2.68, 31.21], [-4.72, 7.05, 31.01], [-3.43, 6.75, 30.56], [-4.18, 3.25, 30.46], [-0.03, 4.95, 30.04], [-7.35, 6.43, 29.82], [-4.87, 4.23, 29.84], [-2.93, 7.47, 29.52], [-1.41, 3.29, 29.21], [-1.11, 4.64, 29.22], [-1.66, 7.03, 28.92], [-1.76, 5.59, 28.49], [-6.06, 7.08, 28.43], [-1.61, 2.5, 28.02], [-5.44, 6.11, 27.7], [-5.75, 4.78, 27.7], [-2.81, 3.0, 27.3], [-4.7, 8.73, 27.25], [-3.08, 4.9, 27.08], [-4.36, 6.41, 26.86], [-4.17, 7.72, 26.54], [-3.26, 2.44, 26.17], [-0.14, 5.88, 25.62], [-6.1, 3.95, 25.92], [-2.68, 1.25, 25.71], [-3.34, 8.06, 25.46], [-2.31, 5.04, 25.33], [-1.05, 4.89, 25.14], [-3.59, 0.34, 25.26], [-0.39, 3.77, 24.53]], "relaxed_positions_A": [[-8.59, 1.54, 6.59], [-6.44, 7.98, 6.61], [-6.44, 3.35, 6.89], [-4.29, 5.35, 6.94], [-6.44, 3.54, 9.68], [-4.29, 0.94, 9.84], [-4.3, 5.53, 9.81], [-6.45, 7.47, 10.01], [-8.59, 5.57, 12.73], [-6.44, 2.99, 12.93], [-6.44, 7.53, 12.93], [-4.3, 0.4, 13.14], [-6.44, 7.6, 15.84], [-4.3, 5.02, 16.05], [-4.3, 0.48, 16.05], [-6.44, 2.43, 16.25], [-8.56, 0.54, 19.0], [-6.47, 7.04, 19.18], [-6.43, 2.55, 19.22], [-4.27, 4.51, 19.49], [-6.39, 2.69, 22.06], [-8.48, 0.08, 22.43], [-8.69, 4.62, 22.35], [-6.43, 6.35, 23.11], [-4.29, 1.54, 6.59], [-2.14, 7.98, 6.61], [-2.15, 3.35, 6.89], [-12.88, 5.35, 6.94], [-2.15, 3.54, 9.68], [-12.89, 0.94, 9.84], [-0.0, 5.53, 9.81], [-2.15, 7.47, 10.01], [-4.3, 5.57, 12.73], [-2.15, 2.99, 12.93], [-2.15, 7.53, 12.93], [0.0, 0.4, 13.14], [-2.15, 7.6, 15.84], [0.0, 5.02, 16.05], [0.0, 0.48, 16.05], [-2.15, 2.43, 16.25], [-4.33, 0.53, 18.93], [-2.08, 7.06, 19.15], [-2.15, 2.44, 19.16], [-12.88, 4.38, 19.21], [-2.17, 2.51, 22.01], [-4.31, 8.93, 22.09], [-4.13, 4.47, 22.35], [-2.09, 6.46, 22.39], [-12.88, 1.54, 6.59], [-10.73, 7.98, 6.61], [-10.74, 3.35, 6.89], [-8.59, 5.35, 6.94], [-10.74, 3.54, 9.68], [-8.59, 0.94, 9.84], [-8.59, 5.53, 9.81], [-10.74, 7.47, 10.01], [-12.89, 5.57, 12.73], [-10.74, 2.99, 12.93], [-10.74, 7.53, 12.93], [-8.59, 0.4, 13.14], [-10.74, 7.6, 15.84], [-8.59, 5.02, 16.05], [-8.59, 0.48, 16.05], [-10.74, 2.43, 16.25], [-12.86, 0.54, 18.97], [-10.74, 7.04, 19.04], [-10.72, 2.45, 19.2], [-8.59, 4.46, 19.47], [-10.73, 2.62, 22.24], [-12.68, 9.01, 22.91], [0.0, 4.6, 21.99], [-10.81, 6.4, 22.07], [-10.26, 4.04, 44.59], [-5.97, 8.3, 44.02], [-9.29, 3.13, 44.14], [-9.41, 1.86, 43.94], [-7.18, 8.96, 43.78], [-9.13, 5.84, 43.5], [-7.56, 1.81, 43.39], [-8.06, 3.73, 43.69], [-8.17, 4.94, 43.07], [-7.77, 8.31, 42.7], [-4.8, 2.47, 42.39], [-10.02, 1.24, 42.3], [-7.01, 7.49, 41.97], [-7.45, 5.17, 41.95], [-6.78, 1.72, 41.49], [-5.42, 1.56, 41.52], [-7.57, 6.42, 41.17], [-4.7, 0.64, 40.82], [-9.01, 2.16, 40.71], [-7.62, 1.78, 40.3], [-9.69, 3.09, 39.99], [-11.06, 3.26, 39.96], [-7.64, 0.43, 39.69], [-7.06, 2.73, 39.35], [-5.81, 8.72, 39.39], [-9.03, 4.01, 39.19], [-7.74, 3.71, 38.74], [-8.49, 0.21, 38.65], [-4.35, 1.92, 38.22], [-11.67, 3.39, 38.0], [-9.18, 1.19, 38.03], [-7.24, 4.43, 37.71], [-5.7, 0.25, 37.4], [-5.43, 1.59, 37.4], [-5.97, 3.98, 37.07], [-6.09, 2.55, 36.69], [-10.38, 4.06, 36.6], [-5.97, 8.52, 36.21], [-9.72, 3.1, 35.88], [-10.0, 1.76, 35.88], [-7.24, 8.97, 35.58], [-9.18, 5.73, 35.26], [-7.37, 1.88, 35.28], [-8.64, 3.43, 35.06], [-8.49, 4.75, 34.64], [-7.74, 8.25, 34.54], [-4.74, 2.5, 34.1], [-10.1, 1.16, 33.89], [-7.06, 7.26, 33.94], [-7.64, 4.97, 33.59], [-6.75, 1.77, 33.29], [-5.39, 1.58, 33.28], [-7.62, 6.32, 32.97], [-4.72, 0.62, 32.58], [-9.02, 2.13, 32.5], [-7.62, 1.78, 32.1], [-9.69, 3.09, 31.8], [-11.05, 3.28, 31.79], [-7.64, 0.43, 31.48], [-7.06, 2.73, 31.15], [-5.81, 8.72, 31.19], [-9.03, 4.01, 30.98], [-7.74, 3.71, 30.54], [-8.49, 0.21, 30.44], [-4.35, 1.92, 30.01], [-11.67, 3.39, 29.8], [-9.18, 1.19, 29.82], [-7.24, 4.43, 29.5], [-5.74, 0.25, 29.29], [-5.45, 1.59, 29.23], [-5.98, 3.98, 28.88], [-6.11, 2.54, 28.51], [-10.39, 4.1, 28.34], [-5.92, 8.52, 28.09], [-9.74, 3.14, 27.63], [-10.02, 1.79, 27.67], [-7.09, 9.0, 27.37], [-9.03, 5.76, 27.12], [-7.4, 1.85, 27.03], [-8.71, 3.44, 26.74], [-8.47, 4.78, 26.4], [-7.5, 8.37, 26.23], [-4.37, 2.93, 25.48], [-10.2, 0.93, 25.82], [-6.87, 7.26, 25.77], [-7.63, 5.02, 25.34], [-6.59, 2.17, 25.4], [-5.36, 1.92, 25.12], [-7.53, 6.42, 24.79], [-4.79, 0.71, 24.67], [-1.67, 1.01, 44.59], [-10.27, 5.27, 44.02], [-0.7, 0.11, 44.14], [-0.82, 7.91, 43.94], [-11.48, 5.93, 43.78], [-0.54, 2.82, 43.5], [-11.85, 7.86, 43.39], [-12.35, 0.7, 43.69], [-12.46, 1.92, 43.07], [-12.07, 5.29, 42.7], [-9.1, 8.52, 42.39], [-1.43, 7.29, 42.3], [-11.3, 4.47, 41.97], [-11.74, 2.15, 41.95], [-11.07, 7.77, 41.49], [-9.71, 7.62, 41.52], [-11.86, 3.39, 41.17], [-9.0, 6.69, 40.82], [-0.42, 8.21, 40.71], [-11.92, 7.83, 40.3], [-1.1, 0.06, 39.99], [-2.47, 0.23, 39.96], [-11.94, 6.49, 39.69], [-11.35, 8.78, 39.35], [-10.1, 5.7, 39.39], [-0.44, 0.99, 39.19], [-12.04, 0.69, 38.74], [-12.79, 6.26, 38.65], [-8.64, 7.97, 38.22], [-3.08, 0.37, 38.0], [-0.59, 7.25, 38.03], [-11.53, 1.41, 37.71], [-9.99, 6.3, 37.4], [-9.72, 7.65, 37.4], [-10.26, 0.96, 37.07], [-10.38, 8.6, 36.69], [-1.79, 1.03, 36.6], [-10.26, 5.5, 36.21], [-1.13, 0.08, 35.88], [-1.41, 7.81, 35.88], [-11.53, 5.95, 35.58], [-0.59, 2.7, 35.26], [-11.66, 7.93, 35.28], [-0.05, 0.4, 35.06], [-12.79, 1.72, 34.64], [-12.04, 5.23, 34.54], [-9.03, 8.55, 34.1], [-1.51, 7.21, 33.89], [-11.35, 4.24, 33.94], [-11.94, 1.94, 33.59], [-11.05, 7.82, 33.29], [-9.69, 7.63, 33.28], [-11.91, 3.29, 32.97], [-9.02, 6.67, 32.58], [-0.43, 8.19, 32.5], [-11.92, 7.84, 32.1], [-1.1, 0.07, 31.8], [-2.46, 0.25, 31.79], [-11.94, 6.49, 31.48], [-11.35, 8.78, 31.15], [-10.1, 5.7, 31.19], [-0.44, 0.99, 30.98], [-12.04, 0.69, 30.54], [-12.79, 6.26, 30.44], [-8.64, 7.97, 30.01], [-3.08, 0.37, 29.8], [-0.59, 7.25, 29.82], [-11.54, 1.41, 29.5], [-10.03, 6.32, 29.19], [-9.72, 7.66, 29.19], [-10.26, 0.97, 28.87], [-10.37, 8.62, 28.46], [-1.8, 1.03, 28.35], [-10.18, 5.53, 27.98], [-1.17, 0.05, 27.64], [-1.47, 7.8, 27.67], [-11.38, 6.03, 27.24], [-0.48, 2.68, 27.13], [-11.58, 7.96, 26.9], [-0.11, 0.35, 26.76], [-12.77, 1.68, 26.46], [-11.84, 5.42, 26.14], [-8.63, 8.87, 25.63], [-1.81, 6.92, 25.68], [-11.23, 4.27, 25.65], [-11.92, 2.0, 25.41], [-10.8, 8.2, 25.19], [-9.52, 7.88, 25.07], [-12.09, 3.35, 25.09], [-8.89, 6.82, 24.47], [-5.97, 7.07, 44.59], [-1.67, 2.24, 44.02], [-4.99, 6.16, 44.14], [-5.11, 4.89, 43.94], [-2.89, 2.9, 43.78], [-4.84, 8.87, 43.5], [-3.26, 4.83, 43.39], [-3.76, 6.76, 43.69], [-3.87, 7.97, 43.07], [-3.48, 2.26, 42.7], [-0.51, 5.49, 42.39], [-5.72, 4.26, 42.3], [-2.71, 1.44, 41.97], [-3.15, 8.2, 41.95], [-2.48, 4.75, 41.49], [-1.12, 4.59, 41.52], [-3.27, 0.36, 41.17], [-0.41, 3.67, 40.82], [-4.71, 5.19, 40.71], [-3.33, 4.81, 40.3], [-5.4, 6.12, 39.99], [-6.76, 6.28, 39.96], [-3.35, 3.46, 39.69], [-2.76, 5.75, 39.35], [-1.51, 2.67, 39.39], [-4.74, 7.04, 39.19], [-3.45, 6.74, 38.74], [-4.2, 3.24, 38.65], [-0.05, 4.94, 38.22], [-7.37, 6.42, 38.0], [-4.88, 4.22, 38.03], [-2.94, 7.46, 37.71], [-1.4, 3.27, 37.4], [-1.13, 4.62, 37.4], [-1.67, 7.01, 37.07], [-1.79, 5.57, 36.69], [-6.09, 7.08, 36.6], [-1.67, 2.47, 36.21], [-5.43, 6.13, 35.88], [-5.7, 4.79, 35.88], [-2.94, 2.92, 35.58], [-4.89, 8.76, 35.26], [-3.07, 4.91, 35.28], [-4.35, 6.45, 35.06], [-4.2, 7.77, 34.64], [-3.45, 2.2, 34.54], [-0.44, 5.53, 34.1], [-5.8, 4.19, 33.89], [-2.76, 1.21, 33.94], [-3.34, 8.0, 33.59], [-2.46, 4.79, 33.29], [-1.1, 4.61, 33.28], [-3.32, 0.27, 32.97], [-0.43, 3.64, 32.58], [-4.73, 5.16, 32.5], [-3.33, 4.81, 32.1], [-5.39, 6.12, 31.8], [-6.75, 6.31, 31.79], [-3.35, 3.46, 31.48], [-2.76, 5.75, 31.15], [-1.51, 2.67, 31.19], [-4.74, 7.04, 30.98], [-3.45, 6.74, 30.54], [-4.2, 3.24, 30.44], [-0.05, 4.94, 30.01], [-7.37, 6.42, 29.8], [-4.88, 4.22, 29.82], [-2.94, 7.46, 29.5], [-1.43, 3.28, 29.2], [-1.14, 4.62, 29.2], [-1.68, 7.01, 28.88], [-1.8, 5.57, 28.49], [-6.08, 7.07, 28.43], [-1.63, 2.47, 28.0], [-5.47, 6.11, 27.68], [-5.76, 4.77, 27.67], [-2.83, 2.98, 27.29], [-4.73, 8.71, 27.24], [-3.08, 4.9, 27.05], [-4.39, 6.4, 26.83], [-4.2, 7.72, 26.52], [-3.25, 2.45, 26.12], [-0.14, 5.85, 25.6], [-6.07, 3.98, 25.84], [-2.69, 1.25, 25.68], [-3.37, 8.07, 25.46], [-2.31, 5.0, 25.33], [-1.04, 4.85, 25.12], [-3.61, 0.35, 25.23], [-0.39, 3.74, 24.51]], "largest_force_eV_per_A": 0.219}, "notes_on_the_results": {"warnings": ["LiB₃O₅'s bare levels, and so the dipole, are those of its partly filled plane, and may be far from a real surface's. So may the line-up, where the crystals hardly bond."]}, "run_times": ["structure search with the learned potential PET-MAD and D3 (342 atoms): 1,665 s on 16 vCPUs (AMD EPYC).", "r²SCAN+rVV10 potentials and edges of a bulk crystal in our DFT code, 2 runs (4 to 36 atoms): 6 to 8 s each on 16 vCPUs (AMD EPYC).", "HSE06 band edges of a bulk crystal in our DFT code (4 atoms): 11 s on 16 vCPUs (AMD EPYC).", "HSE06 band edges of a bulk crystal in our DFT code (36 atoms): 11 s on 60 vCPUs (AMD EPYC).", "r²SCAN+rVV10 relaxation of a slab in our DFT code, 5 runs (72 to 342 atoms): 76 to 2,141 s each on 16 vCPUs (Intel Xeon).", "r²SCAN+rVV10 single point of a slab in our DFT code, 2 runs (342 atoms): 171 to 199 s each on 60 vCPUs (Intel Xeon).", "r²SCAN+rVV10 single point of a slab in our DFT code, 3 runs (72 to 270 atoms): 66 to 357 s each on 16 vCPUs (Intel Xeon)."]}